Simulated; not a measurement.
{"series": "Local modes of P_Si–Ti_Si in β-Si₃N₄, by charge", "what_changes": "the charge", "about": "These values are gathered from the members' own records, and the series may have further members that aren't given here. A pair of members is compared in the methods that have both. The methods disagree on it if two put it in opposite orders, each by more than any stated margin, and it's otherwise too close to tell if one is within that margin. Signs are counted likewise. A percentage is null where the mean size is within the margin. Agreement between methods doesn't show that they're right.", "quantities": [{"quantity": "the harmonic wavenumber of the highest local vibrational mode of the defect's light atoms and their neighbours, in cm⁻¹", "methods_and_checks": ["Plane-wave PAW DFT in VASP, by finite displacements, in cells of 64 to 224 sites. Each method relaxes the defect itself, on one fixed lattice. A mode counts as local only outside the host's phonon bands, so a defect with none may still vibrate faster than one whose mode lies in a gap between them. Another method's value is for the mode that is highest in r²SCAN, though it may not be that method's own highest. It's r²SCAN's value times their ratio, which may be from a smaller cell or fewer k-points. A small v is a vacancy. For modes of heavier atoms, r²SCAN passed a check against 45 measured lines in semiconductors, with none in an oxide. It found no mode for one. Its harmonic values of the rest were 2.0% off on average and 9% at worst, and its changes between defects in one host were 8% off, with the right sign in 269 of the 270 that were over 3%. HSE06 was about 2% off, and PBEsol and RPBE 3 to 4% too low."], "members": [{"member": "-2", "note": "In r²SCAN it lies in the gap between the host's phonon bands, from 735 to 854 cm⁻¹. It's mostly a motion of the atoms about the light ones. The defect has another mode, which lies higher and above the bands, but has no value here.", "r²SCAN": 796.0, "HSE06": 807.0, "PBEsol": 787.0, "RPBE": 786.0}, {"member": "0", "note": "In r²SCAN it lies 4% above the host's phonon bands, but so near them that the longest longitudinal optical waves, which the cell lacks, may reach it. The light atom with the largest share is P (14%), which is nearest to N at 1.58 Å and N at 1.66 Å.", "r²SCAN": 1162.0, "HSE06": 1171.0, "PBEsol": 1137.0, "RPBE": 1147.0}, {"member": "+1", "note": "In r²SCAN no such mode was found."}], "agreement": {"margin": 10.0, "all methods": {"on_each_member's_sign": {"agree": 2, "disagree": 0}, "on_each_pair's_order": {"agree": 1, "disagree": 0}}, "HSE06 against r²SCAN": {"on_each_member's_sign": {"agree": 2, "disagree": 0}, "on_each_pair's_order": {"agree": 1, "disagree": 0}, "mean_difference": 10.0, "mean_absolute_difference_as_percent_of_the_mean_size": 1.0, "mean_absolute_difference_in_changes_between_members_as_percent_of_their_mean_size": 0.5}, "PBEsol against r²SCAN": {"on_each_member's_sign": {"agree": 2, "disagree": 0}, "on_each_pair's_order": {"agree": 1, "disagree": 0}, "mean_difference": -17.0, "mean_absolute_difference_as_percent_of_the_mean_size": 1.7, "mean_absolute_difference_in_changes_between_members_as_percent_of_their_mean_size": 4.4}, "RPBE against r²SCAN": {"on_each_member's_sign": {"agree": 2, "disagree": 0}, "on_each_pair's_order": {"agree": 1, "disagree": 0}, "mean_difference": -12.5, "mean_absolute_difference_as_percent_of_the_mean_size": 1.3, "mean_absolute_difference_in_changes_between_members_as_percent_of_their_mean_size": 1.4}}}]}